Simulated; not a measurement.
{"material": "amorphous Al₇₁Si₂₄Y₅ oxide", "family": "silicate, aluminate and oxynitride glasses", "design": {"Al": 71, "Mg": 0, "Sr": 0, "La": 0, "Y": 5, "Sc": 0, "Ta": 0, "Ti": 0, "nitrogen": 0}, "nominal_atomic_percent": {"Al": 27.1, "Si": 9.16, "Y": 1.91, "O": 61.83}, "method": "One small cell of this glass, which a learned potential quenched from the melt. r²SCAN in the DFT code relaxed the atoms without spin, in a cell whose volume the potential had set, and HSE06 was run on the result. A gap lies between a cell's highest filled and lowest empty levels at Γ, so tail and defect states count. The formation energy is from the elements' crystals and O₂ and N₂ molecules, with no correction. The quench is many orders of magnitude faster than any real melt's, and the glass has no hydrogen or pores, so a deposited film may be denser or lighter. This composition may crystallise or unmix when it is really melted.", "check_against_measurements": "None of these values has been checked against measurements.", "atoms_in_the_cell": {"Al": 22, "O": 50, "Si": 7, "Y": 2}, "shows_crystalline_order": false, "formation_energy_ev_per_atom": -3.115, "r2scan_gap_ev": 4.548, "hse06_gap_ev": 5.656, "relaxation": {"converged": true, "steps": 11, "energy_change_ev": -0.079, "largest_force_left_ev_per_angstrom": 0.049}, "structure_from_the_learned_potential": {"cubic_cell_side_angstrom": 10.015, "positions_angstrom": {"Al": [[6.775, 5.379, 5.284], [4.351, 8.173, 2.042], [8.917, 9.783, 6.157], [8.234, 2.214, 8.01], [5.866, 5.526, 2.103], [9.02, 9.029, 3.428], [4.025, 3.275, 1.414], [1.433, 0.545, 5.337], [2.7, 5.943, 2.112], [2.949, 5.713, 9.302], [2.908, 8.446, 9.477], [6.012, 9.526, 4.703], [4.366, 7.204, 6.675], [3.072, 8.623, 4.271], [4.736, 0.611, 9.968], [0.613, 0.678, 8.717], [3.514, 5.536, 4.611], [6.735, 2.822, 0.419], [6.917, 7.194, 0.159], [8.073, 0.285, 0.631], [2.53, 3.125, 9.148], [1.913, 3.208, 3.417]], "O": [[1.06, 4.644, 6.399], [2.833, 7.599, 2.801], [2.637, 6.961, 0.488], [2.062, 4.973, 3.551], [9.276, 4.649, 2.776], [0.014, 9.609, 4.775], [6.71, 3.622, 5.569], [3.97, 2.192, 10.003], [2.938, 4.568, 0.962], [3.175, 7.151, 5.341], [3.832, 9.429, 0.921], [8.24, 2.674, 1.277], [6.072, 1.239, 4.488], [7.593, 5.903, 1.22], [5.055, 1.402, 6.962], [5.394, 7.026, 1.172], [6.342, 1.07, 0.525], [7.006, 5.687, 3.549], [3.941, 4.441, 8.683], [1.552, 2.384, 5.022], [7.46, 8.736, 0.456], [3.467, 4.037, 5.563], [1.464, 4.71, 8.946], [0.459, 0.575, 6.952], [3.189, 2.368, 2.6], [4.829, 8.837, 3.625], [4.077, 9.686, 8.554], [6.803, 2.993, 8.693], [2.157, 0.006, 3.698], [1.421, 9.364, 9.561], [5.247, 8.82, 6.317], [1.354, 1.933, 9.751], [2.555, 2.57, 7.453], [8.849, 0.941, 9.125], [6.974, 6.728, 8.503], [7.684, 9.155, 4.621], [8.006, 6.188, 6.089], [4.396, 5.559, 3.065], [9.579, 6.204, 8.089], [8.535, 8.516, 7.25], [9.256, 0.066, 1.999], [5.22, 5.822, 5.978], [0.576, 2.508, 2.522], [7.981, 1.42, 6.367], [3.451, 7.167, 8.197], [9.148, 7.339, 2.99], [5.698, 3.872, 1.407], [2.977, 9.816, 6.007], [8.39, 2.457, 3.945], [9.356, 3.493, 7.909]], "Si": [[8.24, 6.962, 7.479], [0.256, 4.784, 7.842], [7.247, 2.164, 5.034], [9.075, 3.034, 2.591], [2.095, 3.415, 6.183], [4.282, 0.038, 6.963], [8.412, 5.985, 2.656]], "Y": [[1.589, 0.642, 1.653], [5.084, 3.496, 7.225]]}}, "structure_relaxed_by_dft": {"cubic_cell_side_angstrom": 10.015, "positions_angstrom": {"Al": [[6.798, 5.389, 5.304], [4.384, 8.172, 2.036], [8.928, 9.788, 6.173], [8.235, 2.216, 8.017], [5.878, 5.506, 2.124], [9.006, 9.039, 3.43], [4.029, 3.267, 1.444], [1.431, 0.543, 5.316], [2.692, 5.93, 2.056], [2.925, 5.726, 9.264], [2.888, 8.45, 9.467], [6.017, 9.53, 4.708], [4.38, 7.205, 6.665], [3.088, 8.604, 4.259], [4.734, 0.62, 9.964], [0.619, 0.684, 8.718], [3.468, 5.528, 4.573], [6.747, 2.826, 0.414], [6.917, 7.175, 0.164], [8.071, 0.257, 0.618], [2.525, 3.143, 9.187], [1.908, 3.214, 3.42]], "O": [[1.063, 4.641, 6.411], [2.881, 7.565, 2.788], [2.578, 6.944, 0.463], [2.029, 4.99, 3.507], [9.276, 4.653, 2.81], [9.998, 9.659, 4.768], [6.733, 3.626, 5.578], [3.974, 2.199, 0.006], [2.916, 4.522, 0.942], [3.19, 7.142, 5.329], [3.846, 9.404, 0.904], [8.257, 2.7, 1.259], [6.078, 1.242, 4.479], [7.596, 5.891, 1.236], [5.071, 1.41, 6.957], [5.379, 6.983, 1.168], [6.353, 1.072, 0.522], [7.011, 5.72, 3.564], [3.947, 4.467, 8.682], [1.56, 2.386, 5.028], [7.417, 8.715, 0.531], [3.45, 4.047, 5.543], [1.453, 4.705, 8.941], [0.476, 0.572, 6.957], [3.184, 2.358, 2.623], [4.842, 8.831, 3.621], [4.038, 9.724, 8.548], [6.805, 3.005, 8.689], [2.14, 9.973, 3.687], [1.404, 9.374, 9.59], [5.237, 8.833, 6.326], [1.351, 1.935, 9.757], [2.578, 2.59, 7.473], [8.846, 0.922, 9.118], [6.999, 6.739, 8.507], [7.672, 9.114, 4.622], [8.03, 6.222, 6.086], [4.393, 5.475, 3.06], [9.589, 6.222, 8.097], [8.548, 8.541, 7.288], [9.265, 0.058, 1.981], [5.248, 5.814, 6.016], [0.572, 2.508, 2.527], [7.983, 1.417, 6.369], [3.461, 7.185, 8.19], [9.167, 7.348, 2.965], [5.702, 3.862, 1.404], [2.979, 9.824, 6.0], [8.375, 2.442, 3.924], [9.353, 3.493, 7.904]], "Si": [[8.258, 6.98, 7.486], [0.25, 4.787, 7.842], [7.249, 2.165, 5.045], [9.069, 3.046, 2.591], [2.098, 3.413, 6.197], [4.276, 0.062, 6.96], [8.417, 5.999, 2.663]], "Y": [[1.553, 0.629, 1.639], [5.079, 3.524, 7.221]]}}, "run_times": ["a learned potential's quench at 7 K/ps in LAMMPS, 4 melts to a run, 4 runs (398 to 401 atoms): 4,414 to 4,546 s each on 4 vCPUs (AMD EPYC).", "a learned potential's quench of 6 small cells in LAMMPS (81 atoms): 176 s on 4 vCPUs (AMD EPYC).", "r²SCAN relaxation, 6 runs (79 to 81 atoms): 12 to 42 s each on 16 vCPUs (AMD EPYC, Intel Xeon).", "r²SCAN single point, 6 runs (79 to 81 atoms): 5 to 11 s each on 16 vCPUs (AMD EPYC, Intel Xeon).", "HSE06 single point, 6 runs (79 to 81 atoms): 11 to 25 s each on 16 vCPUs (AMD EPYC)."]}